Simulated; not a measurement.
{"formula": "RaAuF6", "space_group": "P-1", "property": "magnetic ground state among collinear orders", "method": {"name": "r²SCAN", "program": "dft", "known_error": "On insulators without a U in our tests, it told rightly whether a magnet has a net moment or is an antiferromagnet in 124 of 135, missed measured ordered moments by 0.4 μB on average, and gave an order to 9 of 22 that really have none."}, "notes": ["The moments are spins alone, and a site's is that within a sphere whose radius is about 0.4 of its atom's shortest bond.", "A label such as F3 counts that element's sites, in the structure's order.", "The values with spin–orbit coupling rest on a further run, with no atom moved and the spins started along c. All the others leave it out.", "Nearly all the compounds of Ra from which the hull is built are copies of like elements' compounds, so a missing competing phase is likelier than usual."], "caution": "Some of these results are doubtful; see the notes after them.", "values": {"magnetic_order": "antiferromagnetic", "kind_of_order_is_decided_in_this_method": true, "net_moment_μB_per_formula_unit": 0.0, "site_moments_μB": {"Au": [0.4, -0.4], "F3": [0.21, -0.21]}, "with_spin_orbit": {"sizes_of_spin_moments_μB": {"Au": 0.39, "F": {"from": 0.02, "to": 0.2}}}, "without_it_on_the_same_k_points": {"sizes_of_spin_moments_μB": {"Au": 0.4, "F": {"from": 0.02, "to": 0.21}}}, "list_of_orders": [{"order": "the ground state's order (spins opposed in none of the Au–Au pairs at 4.79 Å, none at 5.11 Å and all at 5.21 Å)", "energy_meV_per_magnetic_atom": -3.2}, {"order": "spins opposed in none of the Au–Au pairs at 4.79 Å, all at 5.11 Å and none at 5.21 Å", "energy_meV_per_magnetic_atom": -3.2}, {"order": "spins opposed in all of the Au–Au pairs at 4.79 Å, all at 5.11 Å and none at 5.21 Å", "energy_meV_per_magnetic_atom": -2.6}, {"order": "spins opposed in all of the Au–Au pairs at 4.79 Å, none at 5.11 Å and all at 5.21 Å", "energy_meV_per_magnetic_atom": -2.6}, {"order": "parallel spins", "energy_meV_per_magnetic_atom": 0}]}, "structure": {"cell": {"a": 4.786, "b": 5.107, "c": 5.212, "alpha": 95.82, "beta": 98.1, "gamma": 98.21}, "sites": [["Ra", "1a", 0, 0, 0], ["Au", "1h", 0.5, 0.5, 0.5], ["F", "2i", 0.1621, 0.5623, 0.2762], ["F", "2i", 0.2739, 0.1708, 0.5595], ["F", "2i", 0.4327, 0.7397, 0.8444]], "relaxed_in": "r²SCAN", "starting_structure": "a guess, made by putting other elements into another crystal's structure, with its cell estimated from like compounds, by learned potentials and a fit to DFT's volumes"}, "ground_state": {"method": "r²SCAN", "program": "dft", "energy_above_hull_meV_per_atom": 0}, "notes_on_the_results": {"notes": ["By their coarse meshes of k-points, the list's energies can be several meV off.", "Spins are parallel out to 5.11 Å, and opposed in all of the Au–Au pairs at 5.21 Å and in none at 6.48 Å. The spins form alternating (001) layers, 5.1 Å apart.", "This is the lowest state found from nine collinear starts. The list's distances and energies, per Au, are from rougher runs with fewer k-points, on the structure relaxed from parallel spins. With the full k-points, and relaxed only where that promised a gain, this state lies 3.2 meV per Au below parallel spins. Relaxing this order promised next to no gain, so its structure is the one to which the parallel start relaxed. The list leaves out further states, from −0.7 up.", "Without a U, the gap in r²SCAN of a compound with moments on an open d shell can be several times too narrow."]}}